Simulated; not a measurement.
{"series": "Light impurities in ZrSi₂, at Zr vacancies", "what_changes": "the guest", "about": "These values are gathered from the members' own records, and the series may have further members that aren't given here. A pair of members is compared in the methods that have both. The methods disagree on it if two put it in opposite orders, each by more than any stated margin, and it's otherwise too close to tell if one is within that margin. Signs are counted likewise. A percentage is null where the mean size is within the margin. Agreement between methods doesn't show that they're right.", "quantities": [{"quantity": "the static solution energy from the guest's element, with the removed atom going to its own pure element, in eV", "methods_and_checks": ["Calculated in VASP, in an ideal crystal, at r²SCAN's structures, which began from learned potentials' searches. The other methods are single points. We found no sound measurement for this sort of guest and host, so these values are unchecked."], "members": [{"member": "H", "note": "The guest's element is taken as H₂ gas. Its own record lists a doubt.", "r²SCAN": 4.15, "r²SCAN+rVV10": 4.21, "PBEsol": 4.12, "RPBE": 4.0}, {"member": "He", "note": "The guest's element is taken as He gas.", "r²SCAN": 4.45, "r²SCAN+rVV10": 4.5, "PBEsol": 4.45, "RPBE": 4.33}, {"member": "B", "note": "The guest's element is taken as α-rhombohedral B. That vacancy isn't a plain one: with the guest a host atom leaves its site.", "r²SCAN": 4.65, "r²SCAN+rVV10": 4.66, "PBEsol": 4.5, "RPBE": 4.26}, {"member": "C", "note": "The guest's element is taken as diamond, which is not its standard state.", "r²SCAN": 5.11, "r²SCAN+rVV10": 5.21, "PBEsol": 5.37, "RPBE": 4.83}, {"member": "N", "note": "The guest's element is taken as N₂ gas.", "r²SCAN": 3.35, "r²SCAN+rVV10": 3.32, "PBEsol": 3.39, "RPBE": 3.57}, {"member": "O", "note": "The guest's element is taken as O₂ gas.", "r²SCAN": 1.53, "r²SCAN+rVV10": 1.52, "PBEsol": 1.7, "RPBE": 1.78}, {"member": "F", "note": "The guest's element is taken as F₂ gas. That vacancy isn't a plain one: with the guest a host atom leaves its site.", "r²SCAN": 1.49, "r²SCAN+rVV10": 1.46, "PBEsol": 1.66, "RPBE": 1.71}, {"member": "P", "note": "The guest's element is taken as P₂ gas, which is not its standard state. In the lowest interstitial at least one of the host's atoms has left its own site, which may take a high barrier. The values assume that such an atom stays near, though it may go off altogether and leave the guest with a vacancy. By the quicker settings, the guest in the undisturbed crystal lies about 1.2 eV higher, and would have a higher solution energy, a stronger binding to vacancies and perhaps a lower barrier, by up to that much. That vacancy isn't a plain one: with the guest a host atom takes another element's site. Its own record lists a doubt.", "r²SCAN": 3.26, "r²SCAN+rVV10": 3.1, "PBEsol": 2.85, "RPBE": 3.19}, {"member": "S", "note": "The guest's element is taken as S₂ gas, which is not its standard state. That vacancy isn't a plain one: with the guest a host atom leaves its site.", "r²SCAN": 3.84, "r²SCAN+rVV10": 3.72, "PBEsol": 3.67, "RPBE": 3.9}, {"member": "Cl", "note": "The guest's element is taken as Cl₂ gas. That vacancy isn't a plain one: with the guest a host atom leaves its site.", "r²SCAN": 5.22, "r²SCAN+rVV10": 5.14, "PBEsol": 5.26, "RPBE": 5.26}, {"member": "Ar", "note": "The guest's element is taken as Ar gas.", "r²SCAN": 8.47, "r²SCAN+rVV10": 8.37, "PBEsol": 8.17, "RPBE": 8.4}, {"member": "Br", "note": "The guest's element is taken as Br₂ gas, which is not its standard state. In the lowest interstitial at least one of the host's atoms has left its own site, which may take a high barrier. The values assume that such an atom stays near, though it may go off altogether and leave the guest with a vacancy. That vacancy isn't a plain one: with the guest a host atom leaves its site. Its own record lists a doubt.", "r²SCAN": 5.91, "r²SCAN+rVV10": 5.8, "PBEsol": 5.75, "RPBE": 5.88}, {"member": "I", "note": "The guest's element is taken as I₂ gas, which is not its standard state. In the lowest interstitial at least one of the host's atoms has left its own site, which may take a high barrier. The values assume that such an atom stays near, though it may go off altogether and leave the guest with a vacancy. That vacancy isn't a plain one: with the guest a host atom leaves its site. Its own record lists a doubt.", "r²SCAN": 6.98, "r²SCAN+rVV10": 6.81, "PBEsol": 6.54, "RPBE": 6.79}], "agreement": {"margin": 0.03, "all methods": {"on_each_member's_sign": {"agree": 13, "disagree": 0}, "on_each_pair's_order": {"agree": 76, "disagree": 2}}, "r²SCAN+rVV10 against r²SCAN": {"on_each_member's_sign": {"agree": 13, "disagree": 0}, "on_each_pair's_order": {"agree": 77, "disagree": 1}, "mean_difference": -0.0454, "mean_absolute_difference_as_percent_of_the_mean_size": 1.8, "mean_absolute_difference_in_changes_between_members_as_percent_of_their_mean_size": 4.5}, "PBEsol against r²SCAN": {"on_each_member's_sign": {"agree": 13, "disagree": 0}, "on_each_pair's_order": {"agree": 77, "disagree": 1}, "mean_difference": -0.0754, "mean_absolute_difference_as_percent_of_the_mean_size": 4.0, "mean_absolute_difference_in_changes_between_members_as_percent_of_their_mean_size": 11.5}, "RPBE against r²SCAN": {"on_each_member's_sign": {"agree": 13, "disagree": 0}, "on_each_pair's_order": {"agree": 77, "disagree": 1}, "mean_difference": -0.0392, "mean_absolute_difference_as_percent_of_the_mean_size": 3.6, "mean_absolute_difference_in_changes_between_members_as_percent_of_their_mean_size": 10.1}}}, {"quantity": "the static binding energy of an interstitial guest to the vacancy, positive where they attract, in eV", "methods_and_checks": ["Calculated in VASP, in an ideal crystal, at r²SCAN's structures, which began from learned potentials' searches. The other methods are single points. We found no sound measurement for this sort of guest and host, so these values are unchecked."], "members": [{"member": "H", "note": "Its own record lists a doubt.", "r²SCAN": 0.49, "r²SCAN+rVV10": 0.48, "PBEsol": 0.43, "RPBE": 0.47}, {"member": "He", "r²SCAN": 2.32, "r²SCAN+rVV10": 2.35, "PBEsol": 2.22, "RPBE": 2.19}, {"member": "B", "note": "That vacancy isn't a plain one: with the guest a host atom leaves its site.", "r²SCAN": 1.45, "r²SCAN+rVV10": 1.51, "PBEsol": 1.55, "RPBE": 1.48}, {"member": "C", "r²SCAN": 1.21, "r²SCAN+rVV10": 1.24, "PBEsol": 1.11, "RPBE": 1.1}, {"member": "N", "r²SCAN": 1.5, "r²SCAN+rVV10": 1.52, "PBEsol": 1.46, "RPBE": 1.37}, {"member": "O", "r²SCAN": 0.67, "r²SCAN+rVV10": 0.7, "PBEsol": 0.84, "RPBE": 0.71}, {"member": "F", "note": "That vacancy isn't a plain one: with the guest a host atom leaves its site.", "r²SCAN": 1.24, "r²SCAN+rVV10": 1.31, "PBEsol": 1.57, "RPBE": 1.37}, {"member": "P", "note": "In the lowest interstitial at least one of the host's atoms has left its own site, which may take a high barrier. The values assume that such an atom stays near, though it may go off altogether and leave the guest with a vacancy. By the quicker settings, the guest in the undisturbed crystal lies about 1.2 eV higher, and would have a higher solution energy, a stronger binding to vacancies and perhaps a lower barrier, by up to that much. That vacancy isn't a plain one: with the guest a host atom takes another element's site. Its own record lists a doubt.", "r²SCAN": 2.41, "r²SCAN+rVV10": 2.48, "PBEsol": 2.58, "RPBE": 2.41}, {"member": "S", "note": "That vacancy isn't a plain one: with the guest a host atom leaves its site.", "r²SCAN": 2.38, "r²SCAN+rVV10": 2.43, "PBEsol": 2.31, "RPBE": 2.24}, {"member": "Cl", "note": "That vacancy isn't a plain one: with the guest a host atom leaves its site.", "r²SCAN": 2.26, "r²SCAN+rVV10": 2.3, "PBEsol": 2.28, "RPBE": 2.21}, {"member": "Ar", "r²SCAN": 3.35, "r²SCAN+rVV10": 3.45, "PBEsol": 3.63, "RPBE": 3.36}, {"member": "Br", "note": "In the lowest interstitial at least one of the host's atoms has left its own site, which may take a high barrier. The values assume that such an atom stays near, though it may go off altogether and leave the guest with a vacancy. That vacancy isn't a plain one: with the guest a host atom leaves its site. Its own record lists a doubt.", "r²SCAN": 2.63, "r²SCAN+rVV10": 2.69, "PBEsol": 2.74, "RPBE": 2.6}, {"member": "I", "note": "In the lowest interstitial at least one of the host's atoms has left its own site, which may take a high barrier. The values assume that such an atom stays near, though it may go off altogether and leave the guest with a vacancy. That vacancy isn't a plain one: with the guest a host atom leaves its site. Its own record lists a doubt.", "r²SCAN": 2.81, "r²SCAN+rVV10": 2.87, "PBEsol": 2.94, "RPBE": 2.8}], "agreement": {"margin": 0.03, "all methods": {"on_each_member's_sign": {"agree": 13, "disagree": 0}, "on_each_pair's_order": {"agree": 71, "disagree": 3, "too_close_to_tell": 4}}, "r²SCAN+rVV10 against r²SCAN": {"on_each_member's_sign": {"agree": 13, "disagree": 0}, "on_each_pair's_order": {"agree": 75, "disagree": 0, "too_close_to_tell": 3}, "mean_difference": 0.0469, "mean_absolute_difference_as_percent_of_the_mean_size": 2.5, "mean_absolute_difference_in_changes_between_members_as_percent_of_their_mean_size": 3.1}, "PBEsol against r²SCAN": {"on_each_member's_sign": {"agree": 13, "disagree": 0}, "on_each_pair's_order": {"agree": 71, "disagree": 3, "too_close_to_tell": 4}, "mean_difference": 0.0723, "mean_absolute_difference_as_percent_of_the_mean_size": 6.8, "mean_absolute_difference_in_changes_between_members_as_percent_of_their_mean_size": 16.5}, "RPBE against r²SCAN": {"on_each_member's_sign": {"agree": 13, "disagree": 0}, "on_each_pair's_order": {"agree": 72, "disagree": 1, "too_close_to_tell": 5}, "mean_difference": -0.0315, "mean_absolute_difference_as_percent_of_the_mean_size": 3.4, "mean_absolute_difference_in_changes_between_members_as_percent_of_their_mean_size": 9.0}}}]}